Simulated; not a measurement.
{"what": "the Hf 4f XPS line, atom by atom", "series": ["the Hf 4f line in this stack, by the atom's bonds and depth, with typical atoms of the commonest and the most unlike bondings", "the core lines of amorphous HfO₂ on monolayer MoS₂ and of stacks of the same bonding, by the sheet's metal", "the Hf 4f line of Hf in each bonding at an interface, from that of the amorphous HfO₂ there, by the stack"], "stack": "amorphous HfO₂ on monolayer WS₂", "model": "The clean cell has 198 atoms and is 12.7 × 11.0 Å in the plane. It repeats 6 Å of monolayer WS₂ and 13 Å of amorphous HfO₂, with no vacuum. The periodic stack alternates unstrained monolayer WS₂ with amorphous HfO₂, whose outermost O atoms are 11 Å apart, across van der Waals gaps. One S atom has a weak bond of 2.9 Å to an exposed Hf. The oxide's faces have 2.9 hydroxyl groups per nm². The oxide was melted and quenched alone, between flat walls, on the learned potential NEP89, and then annealed on the learned potential PET-MAD, while a restraint kept the film from polarising along the normal. This one was chosen from 8 that r²SCAN+rVV10 relaxed, by their energies, gaps, built-in fields and odd coordinations. It was made with Mo, of which W then replaced all. r²SCAN+rVV10 aged it by keeping whichever of 294 local disturbances lowered it without ordering the glass further, and relaxed its atoms and its period. It is one model of many possible local structures.", "method": "XPS binding energies by ΔSCF in VASP 6.6.1, with plane waves to 420 eV and PAW potentials, in the screened hybrid HSE06, the meta-GGA r²SCAN and the GGA PBEsol, each self-consistent. A binding energy is the total energy with one core electron taken from one atom, less the ground state's, with the atoms held. The valence electrons relax about the hole. The hole is spherical and has no spin, and the other core electrons are frozen, so there are no multiplets, spin–orbit splittings, satellites or widths. The structures were relaxed beforehand in our DFT code's HSE06 with D3(BJ). The runs have the one k-point (¼, ¼, ¼). The electron leaves the cell, and the hole's periodic images are removed by this study's own solution of Komsa and Pasquarello's model, with the layers' calculated optical permittivities. That leaves a lone hole at its nearest interface, with the thick layer on each side going on for ever, and with any layer of under 8.5 Å between them as it is. No layer has free carriers. That model has 0.9 Å of vacuum on each side of the monolayer, which best fitted the calculated potential about holes in such stacks. The PAW files are H, Hf_sv_GW, O, S_GW and W_sv_GW. VASP's warning from BRMIX comes once, as a charged cell's run starts from neutral atoms' densities, and is harmless there. Where mixing didn't settle, a run went on by direct minimisation, and any error from FEXCP is that first try's.", "known_errors": "Against measurements, this study's HSE06 values (r²SCAN's at metals) were off on average by 0.32 eV (28.4%) in 55 shifts of atoms at interfaces or defects (with the right sign in 50 of the 51 of 0.3 eV or more), 0.33 eV (12.1%) in 16 shifts between layers (with the right sign in 16 of the 16 of 0.3 eV or more) and 0.42 eV (42% of a typical shift of 1 eV) in 38 lines counted from another element's or from a metal's Fermi level. Our marks are 25% with nine right signs in ten for each of the first two groups, and 0.5 eV for the third. By those, the first misses. Without GeO₂'s values, whose miss led us to change Ge's PAW file, the first group was 0.29 eV (26.6%) off, and the first misses. 49 more measured values have no calculated one. A measured peak's assignment to a bonding is itself often inferred, and some were measured on another shell, as Ga's and Ge's 3d. As a test of the frozen core, HSE06's shifts between gas molecules were set against all-electron ΔSCF in PySCF: Hf 4f was, on average over 3 shifts, 0.29 eV (21%) too large. In r²SCAN, a cell of twice the area moved six shifts in three clean stacks by up to 0.04 eV (4% of a shift of 1 eV), and a 4 × 4 mesh of k-points by up to 0.01. A shift between two layers includes this model's interface dipole. Its error can only be judged from the band offsets, which have the functional's own error too.", "conventions": "A shift is positive where the binding energy is higher, and counts from a layer's mean line in the clean stack: Hf 4f from that of the amorphous HfO₂. A mean line is that of the layer's regular inner atoms, with their mean initial state and the mean screening of up to three of them. A shift's initial-state part is that of the core's Kohn–Sham level in the ground state, and its final-state part is the rest, which comes from how the hole is screened. Each binding energy is calculated as a difference from the same line in a gas. A shift uses no measured value. The valence edge of monolayer WS₂ is the lone sheet's, at the layer's middle in the clean stack, in each functional's own bands, and a crystal's includes spin–orbit coupling. Its distance from this cell's last filled level is our DFT code's, with r²SCAN's for PBEsol. A measurement from the Fermi level is higher by that level's height over the edge. An IAO charge is an atom's charge in our DFT code's intrinsic atomic orbitals, in HSE06, without the hole. Atoms keep their numbers in the clean stack. A depth counts from the plane that divides two layers, which an interface's own atoms can lie on either side of. Interface 1 is monolayer WS₂ under amorphous HfO₂. Interface 2 is monolayer WS₂ over amorphous HfO₂.", "mean_lines": [{"line": "Hf 4f", "layer": "amorphous HfO₂", "inner_atoms": 26, "of_which_a_hole_counts_in_the_mean": 3, "shift_eV": "the zero", "Hf 4f binding energy from the valence edge of monolayer WS₂, less that of gaseous HfF₄ from the vacuum, eV": {"HSE06": -10.35, "r²SCAN": -10.0, "PBEsol": -9.82}, "standard_deviation_of_their_initial_state_shifts_in_PBEsol_eV": 0.25, "slope_of_the_layer's_initial_state_shifts_along_z_in_PBEsol_eV_per_nm": 0.07, "part of the line that is screening by the other layers, in the continuum model, eV": 0.0}], "atoms_with_a_hole": [{"atom": "Hf70", "place": "1.4 Å into the amorphous HfO₂ from interface 1", "bonds_angstrom": {"O128": 1.929, "O127": 1.937, "O126": 1.971, "O137": 2.112, "O155": 2.427, "S30": 2.942}, "iao_charge": 1.48, "Hf 4f shift, eV": {"HSE06": -0.14, "r²SCAN": -0.15, "PBEsol": -0.15}, "parts_of_PBEsol's_shift_eV": {"initial_state": -0.13, "final_state": -0.02}}, {"atom": "Hf69", "place": "2.2 Å into the amorphous HfO₂ from interface 1", "bonds_angstrom": {"O160": 1.962, "O129": 2.036, "O190": 2.125, "O178": 2.151, "O124": 2.156, "O166": 2.339}, "iao_charge": 1.56, "Hf 4f shift, eV": {"HSE06": -0.23, "r²SCAN": -0.22, "PBEsol": -0.19}, "parts_of_PBEsol's_shift_eV": {"initial_state": -0.18, "final_state": -0.01}}, {"atom": "Hf56", "place": "5.2 Å into the amorphous HfO₂ from interface 1", "bonds_angstrom": {"O132": 1.956, "O122": 2.042, "O126": 2.073, "O180": 2.077, "O153": 2.106, "O172": 2.165}, "iao_charge": 1.5, "Hf 4f shift, eV": {"HSE06": -0.32, "r²SCAN": -0.31, "PBEsol": -0.3}, "parts_of_PBEsol's_shift_eV": {"initial_state": -0.35, "final_state": 0.05}}, {"atom": "Hf54", "place": "6.6 Å into the amorphous HfO₂ from interface 1", "bonds_angstrom": {"O188": 1.929, "O102": 1.983, "O169": 2.065, "O112": 2.164, "O134": 2.184, "O172": 2.259}, "iao_charge": 1.54, "Hf 4f shift, eV": {"HSE06": 0.1, "r²SCAN": 0.08, "PBEsol": 0.09}, "parts_of_PBEsol's_shift_eV": {"initial_state": 0.04, "final_state": 0.05}}, {"atom": "Hf65", "place": "5.7 Å into the amorphous HfO₂ from interface 2", "bonds_angstrom": {"O117": 2.063, "O171": 2.063, "O174": 2.143, "O123": 2.186, "O107": 2.197, "O151": 2.239, "O186": 2.297, "O182": 2.302}, "iao_charge": 1.53, "Hf 4f shift, eV": {"HSE06": 0.03, "r²SCAN": 0.05, "PBEsol": 0.05}, "parts_of_PBEsol's_shift_eV": {"initial_state": 0.07, "final_state": -0.02}}, {"atom": "Hf91", "place": "5.5 Å into the amorphous HfO₂ from interface 2", "bonds_angstrom": {"O186": 2.091, "O175": 2.113, "O108": 2.116, "O184": 2.141, "O119": 2.16, "O133": 2.181, "O123": 2.318}, "iao_charge": 1.56, "Hf 4f shift, eV": {"HSE06": 0.33, "r²SCAN": 0.33, "PBEsol": 0.31}, "parts_of_PBEsol's_shift_eV": {"initial_state": 0.34, "final_state": -0.03}}, {"atom": "Hf82", "place": "2.3 Å into the amorphous HfO₂ from interface 2", "bonds_angstrom": {"O146": 2.032, "O103": 2.042, "O142": 2.103, "O131": 2.22, "O136": 2.277, "O189": 2.281, "O125": 2.301}, "iao_charge": 1.57, "Hf 4f shift, eV": {"HSE06": 0.09, "r²SCAN": 0.08, "PBEsol": 0.07}, "parts_of_PBEsol's_shift_eV": {"initial_state": 0.12, "final_state": -0.05}}, {"atom": "Hf62", "place": "2.1 Å into the amorphous HfO₂ from interface 2", "bonds_angstrom": {"O156": 1.988, "O114": 1.989, "O173": 1.994, "O131": 2.075, "O125": 2.127}, "iao_charge": 1.54, "Hf 4f shift, eV": {"HSE06": -0.37, "r²SCAN": -0.38, "PBEsol": -0.33}, "parts_of_PBEsol's_shift_eV": {"initial_state": -0.37, "final_state": 0.04}}], "agreement_of_the_functionals_on_those_shifts": {"margin": 0.1, "all methods": {"on_each_atom's_sign": {"agree": 5, "disagree": 0, "too_close_to_tell": 3}, "on_each_pair's_order": {"agree": 22, "disagree": 0, "too_close_to_tell": 6}}, "r²SCAN against HSE06": {"on_each_atom's_sign": {"agree": 5, "disagree": 0, "too_close_to_tell": 3}, "on_each_pair's_order": {"agree": 22, "disagree": 0, "too_close_to_tell": 6}, "mean_difference": -0.00125, "mean_absolute_difference_as_percent_of_the_mean_size": 5.6, "mean_absolute_difference_in_changes_between_atoms_as_percent_of_their_mean_size": 5.5}, "PBEsol against HSE06": {"on_each_atom's_sign": {"agree": 5, "disagree": 0, "too_close_to_tell": 3}, "on_each_pair's_order": {"agree": 22, "disagree": 0, "too_close_to_tell": 6}, "mean_difference": 0.0075, "mean_absolute_difference_as_percent_of_the_mean_size": 11.2, "mean_absolute_difference_in_changes_between_atoms_as_percent_of_their_mean_size": 10.3}}, "PBEsol's initial-state shifts of all the Hf atoms, with no hole": [{"layer": "amorphous HfO₂", "bonded_to": "five O", "atoms": 2, "mean_eV": -0.28, "range_eV": [-0.37, -0.18]}, {"layer": "amorphous HfO₂", "bonded_to": "six O", "atoms": 20, "mean_eV": -0.14, "range_eV": [-0.84, 0.38]}, {"layer": "amorphous HfO₂", "bonded_to": "seven O", "atoms": 22, "mean_eV": 0.05, "range_eV": [-0.46, 0.49]}, {"layer": "amorphous HfO₂", "bonded_to": "eight O", "atoms": 1, "mean_eV": 0.07}, {"layer": "amorphous HfO₂", "bonded_to": "five O and one S", "atoms": 1, "mean_eV": -0.13}], "median minutes for one hole on 32 CPUs, with each functional starting from the last one's orbitals": {"PBEsol": 5.2, "r²SCAN": 4.6, "HSE06": 27.0}, "run_times": ["single points of the ground state in VASP, in PBEsol, then r²SCAN, then HSE06 (198 atoms): 2,594 s on 32 vCPUs (AMD EPYC).", "single points with a core hole in VASP, in PBEsol, then r²SCAN, then HSE06, 8 runs (198 atoms): 1,807 to 2,950 s each on 32 vCPUs (AMD EPYC, Intel Xeon)."]}